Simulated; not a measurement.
{"title": "Ordered monolayers of R–PO(OH)₂ (R = 11-aminoundecyl) on bare Ni(111)", "method": "Plane-wave PAW DFT in VASP 6.6.1, at 0 K with no vibrations. rev-vdW-DF2 relaxed the structures, and r²SCAN+rVV10, optB88-vdW and BEEF-vdW are single points on those. The three vdW-DFs use VASP's recommended PAW datasets at 500 eV, and r²SCAN+rVV10 harder ones at 600 eV. The single points have real-space projectors, a dipole correction and on a metal a finer mesh of k-points than the relaxations. Smearing is Gaussian, of 0.15 eV on a metal and otherwise 0.03, and energies are extrapolated to none. At each density, rigid molecules with extended chains were packed from random starts, the learned potential PET-MAD-S with D3 relaxed and varied the best of those, and DFT relaxed the lowest few. The free molecule is the lowest of up to four conformers, with its chain extended. A second search on the potential began from the lowest arrangements of the heads and their protons that it had found with ethyl tails. The face is a ferromagnet, with collinear spins.", "known_errors": "This kind of calculation missed our marks against measured monolayers, each of which was compared at its measured density, or else at the one with the lowest energy per molecule. For 33 layers the change of work function was off by 0.5 to 0.6 eV (69 to 87%, by the functional), mostly too negative, which is about as poor as guessing one value. Only 8 of those were measured from a clean face, and there rev-vdW-DF2 was off by 0.4 eV (56%). The tilts of 22 were off by 23° (109%), mostly too large. The thicknesses of 13 were off by 18%, and the densities of 18 by 19%, both mostly too small. The energies are unchecked. A second, harder search of 55 random layers found a packing over 0.1 eV lower for 3 of them, by up to 0.3 eV (16%). It moved their changes of work function, which depend strongly on the packing, by about 0.14 eV (12%) on average, and by up to 1.6 eV. Finer k-points moved 16 layers' energies by at most 0.02 eV (0.3% on average). The layer is a perfect crystal with at most three molecules in its cell, on a flat face. So small a cell can space the heads unevenly, which overstates a layer's crowding. A real layer has disordered chains, domains and pinholes, and may rebuild the face, as thiolates do on Cu, Ag and Au by binding adatoms. The search started from the stated form of the head, with acidic protons free to move, so another form may be lower. No barrier to forming the layer, or to its falling apart, was calculated. The energies leave out the entropy that a gas loses on binding, and any solvent, so they don't by themselves say which density forms. ", "face": {"name": "bare Ni(111)", "made": "The slab was cut from the bulk crystal, with 4 atomic layers. The lowest 2 are held at the bulk's places. It keeps the lattice constants of r²SCAN+rVV10, and was relaxed again in each layer's own cell."}, "molecule": {"formula": "C₁₁H₂₆NO₃P", "smiles": "OP(=O)(O)CCCCCCCCCCCN", "R": "11-aminoundecyl"}, "equation": "R–PO(OH)₂ → RPO₃H* + ½ H₂", "notation": "* marks what is on the face, and a negative energy is downhill from the clean face and the gas. A tilt is from the face's normal, and the thickness runs from the clean face's highest atom to each molecule's highest, both other than H, and is averaged over the cell's molecules. The change of work function is that of the vacuum level over the face, against that under the slab. The change of moment is the whole cell's spin less the clean slab's, and is uncertain by about 0.2 μB, a third of a thiolate's.", "layers": [{"molecules_per_nm²": 4.81, "area_per_molecule_Å²": 20.8, "molecules_in_the_cell": 1, "k_points": "8×10, and 6×7 in r²SCAN+rVV10", "energy_of_the_equation_per_molecule_eV": {"rev-vdW-DF2": -2.43, "r²SCAN+rVV10": -2.81, "optB88-vdW": -2.95, "BEEF-vdW": -1.9}, "energy_per_area_in_rev-vdW-DF2_eV_per_nm²": -11.7, "change_of_work_function_eV": {"rev-vdW-DF2": -1.88, "r²SCAN+rVV10": -1.8, "optB88-vdW": -1.83, "BEEF-vdW": -1.67}, "change_of_moment_per_molecule_μB": {"rev-vdW-DF2": 0.2, "r²SCAN+rVV10": 0.1, "optB88-vdW": 0.2, "BEEF-vdW": 0.2}, "work_function_of_the_clean_slab_eV": {"rev-vdW-DF2": 5.36, "r²SCAN+rVV10": 5.02, "optB88-vdW": 5.39, "BEEF-vdW": 5.28}, "tilt_of_each_tail_degrees": [21], "thickness_Å": 17.3, "gauche_bonds_within_the_cell's_tails": 0, "each_molecule's_bonds_to_the_face_Å": ["O–Ni 1.94, O–Ni 2.00"], "packings_relaxed_with_the_potential": 239, "DFT's_other_packings_above_it_eV_per_molecule": [0.02, 0.12, 0.14]}, {"molecules_per_nm²": 3.85, "area_per_molecule_Å²": 26.0, "molecules_in_the_cell": 1, "k_points": "7×10, and 5×8 in r²SCAN+rVV10", "energy_of_the_equation_per_molecule_eV": {"rev-vdW-DF2": -2.33, "r²SCAN+rVV10": -2.77, "optB88-vdW": -2.86, "BEEF-vdW": -1.65}, "energy_per_area_in_rev-vdW-DF2_eV_per_nm²": -9.0, "change_of_work_function_eV": {"rev-vdW-DF2": -1.76, "r²SCAN+rVV10": -1.7, "optB88-vdW": -1.72, "BEEF-vdW": -1.58}, "change_of_moment_per_molecule_μB": {"rev-vdW-DF2": 0.2, "r²SCAN+rVV10": 0.2, "optB88-vdW": 0.2, "BEEF-vdW": 0.2}, "work_function_of_the_clean_slab_eV": {"rev-vdW-DF2": 5.37, "r²SCAN+rVV10": 5.0, "optB88-vdW": 5.39, "BEEF-vdW": 5.28}, "tilt_of_each_tail_degrees": [47], "thickness_Å": 13.1, "gauche_bonds_within_the_cell's_tails": 0, "each_molecule's_bonds_to_the_face_Å": ["O–Ni 1.96, O–Ni 1.97"], "packings_relaxed_with_the_potential": 240, "DFT's_other_packings_above_it_eV_per_molecule": [0.05, 0.06]}, {"molecules_per_nm²": 3.21, "area_per_molecule_Å²": 31.2, "molecules_in_the_cell": 1, "k_points": "6×10, and 4×7 in r²SCAN+rVV10", "energy_of_the_equation_per_molecule_eV": {"rev-vdW-DF2": -2.39, "r²SCAN+rVV10": -2.82, "optB88-vdW": -2.92, "BEEF-vdW": -1.74}, "energy_per_area_in_rev-vdW-DF2_eV_per_nm²": -7.7, "change_of_work_function_eV": {"rev-vdW-DF2": -1.51, "r²SCAN+rVV10": -1.46, "optB88-vdW": -1.46, "BEEF-vdW": -1.34}, "change_of_moment_per_molecule_μB": {"rev-vdW-DF2": 0.3, "r²SCAN+rVV10": 0.1, "optB88-vdW": 0.3, "BEEF-vdW": 0.3}, "work_function_of_the_clean_slab_eV": {"rev-vdW-DF2": 5.37, "r²SCAN+rVV10": 5.01, "optB88-vdW": 5.39, "BEEF-vdW": 5.28}, "tilt_of_each_tail_degrees": [57], "thickness_Å": 11.3, "gauche_bonds_within_the_cell's_tails": 0, "each_molecule's_bonds_to_the_face_Å": ["O–Ni 1.95, O–Ni 1.97"], "packings_relaxed_with_the_potential": 239, "DFT's_other_packings_above_it_eV_per_molecule": [0.14]}], "between_the_densities": {"molecules_per_nm²_with_the_lowest_energy_per_molecule": {"rev-vdW-DF2": 4.81, "r²SCAN+rVV10": 3.21, "optB88-vdW": 4.81, "BEEF-vdW": 4.81}, "one_density_is_within_0.05_eV_of_the_lowest_in_every_method": true, "energy_of_each_added_molecule_eV": {"from 3.21 to 3.85 per nm²": {"rev-vdW-DF2": -2.0, "r²SCAN+rVV10": -2.5, "optB88-vdW": -2.6, "BEEF-vdW": -1.2}, "from 3.85 to 4.81 per nm²": {"rev-vdW-DF2": -2.8, "r²SCAN+rVV10": -3.0, "optB88-vdW": -3.3, "BEEF-vdW": -2.9}}, "note": "An added molecule's energy is a small difference between two layers, which magnifies their errors several times."}, "structure_of_one_layer": {"molecules_per_nm²": 4.81, "cell_Å": [[-4.901, 0.0, 0.0], [0.0, -4.244, 0.0], [0.0, 0.0, 42.0]], "atoms_Å": ["Ni -2.45 -2.83 1.00 held", "Ni -1.23 -3.54 3.00 held", "Ni -4.89 0.00 5.03", "Ni -3.63 -0.72 7.15", "Ni 0.00 -2.83 1.00 held", "Ni -3.68 -3.54 3.00 held", "Ni -2.46 -0.01 5.01", "Ni -1.22 -0.72 6.96", "Ni -1.23 -0.71 1.00 held", "Ni 0.00 -1.41 3.00 held", "Ni -3.69 -2.12 5.06", "Ni -2.44 -2.84 6.96", "Ni -3.68 -0.71 1.00 held", "Ni -2.45 -1.41 3.00 held", "Ni -1.22 -2.13 5.00", "Ni -4.91 -2.83 7.08", "O -0.44 -3.06 8.96", "P 0.57 -3.77 9.89", "O 1.58 -2.74 10.52", "O 1.38 -4.87 9.14", "C -0.35 -4.47 11.27", "C 0.45 -4.71 12.56", "C -0.42 -5.32 13.66", "C 0.35 -5.60 14.95", "C -0.52 -6.20 16.05", "C 0.26 -6.50 17.34", "C -0.61 -7.09 18.45", "C 0.18 -7.41 19.72", "C -0.67 -8.00 20.84", "C 0.13 -8.34 22.10", "C -0.74 -8.91 23.22", "N 0.10 -9.31 24.36", "H 1.63 -6.13 9.95", "H -1.18 -3.77 11.45", "H -0.81 -5.41 10.90", "H 0.88 -3.76 12.91", "H 1.30 -5.39 12.36", "H -0.88 -6.26 13.29", "H -1.27 -4.64 13.87", "H 1.19 -6.29 14.73", "H 0.81 -4.66 15.31", "H -0.99 -7.14 15.69", "H -1.35 -5.51 16.28", "H 0.73 -5.56 17.70", "H 1.09 -7.19 17.11", "H -1.43 -6.39 18.69", "H -1.10 -8.01 18.08", "H 0.67 -6.48 20.09", "H 1.01 -8.11 19.48", "H -1.49 -7.30 21.09", "H -1.17 -8.92 20.47", "H 0.63 -7.43 22.47", "H 0.93 -9.06 21.86", "H -1.27 -9.81 22.86", "H -1.52 -8.17 23.48", "H -0.49 -9.64 25.13", "H 0.60 -8.49 24.72"]}, "run_times": ["rev-vdW-DF2 relaxation of a molecule in VASP, with the learned potential PET-MAD-S choosing the steps, 4 runs (42 atoms): 250 to 518 s each on 32 vCPUs (AMD EPYC, Intel Xeon).", "single points of a molecule in VASP, in rev-vdW-DF2, optB88-vdW, BEEF-vdW (42 atoms): 497 s on 32 vCPUs (AMD EPYC).", "single points of a molecule in VASP, in r²SCAN+rVV10 (42 atoms): 528 s on 32 vCPUs (Intel Xeon).", "rev-vdW-DF2 relaxation of a molecule in VASP, with the learned potential PET-MAD-S choosing the steps (2 atoms): 160 s on 8 vCPUs (AMD EPYC).", "single points of a molecule in VASP, in rev-vdW-DF2, optB88-vdW, BEEF-vdW (2 atoms): 206 s on 8 vCPUs (AMD EPYC).", "single points of a molecule in VASP, in r²SCAN+rVV10 (2 atoms): 183 s on 8 vCPUs (AMD EPYC).", "search over packings with the learned potential PET-MAD-S and D3, 18 runs (28 to 65 atoms): 119 to 529 s each on 16 vCPUs (AMD EPYC, Intel Xeon).", "rev-vdW-DF2 relaxation in VASP, with the learned potential PET-MAD-S choosing the steps, 10 runs (57 to 65 atoms): 4,428 to 13,804 s each on 32 vCPUs (AMD EPYC, Intel Xeon).", "rev-vdW-DF2 relaxation in VASP, with the learned potential PET-MAD-S choosing the steps, 8 runs (16 to 24 atoms): 1,324 to 2,509 s each on 16 vCPUs (AMD EPYC).", "single points in VASP, in rev-vdW-DF2, optB88-vdW, BEEF-vdW, with spin, 8 runs (16 to 65 atoms): 2,346 to 6,834 s each on 32 vCPUs (AMD EPYC, Intel Xeon).", "single points in VASP, in r²SCAN+rVV10, with spin, 6 runs (16 to 65 atoms): 3,014 to 14,520 s each on 32 vCPUs (AMD EPYC, Intel Xeon)."]}